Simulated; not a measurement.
{"series": "On Rh(111) with an adatom, one Rh atom takes one hfac after another", "what_changes": "their number", "about": "These values are gathered from the members' own records, and the series may have further members that aren't given here. A pair of members is compared in the methods that have both. The methods disagree on it if two put it in opposite orders, each by more than any stated margin, and it's otherwise too close to tell if one is within that margin. Signs are counted likewise. A percentage is null where the mean size is within the margin. Agreement between methods doesn't show that they're right.", "quantities": [{"quantity": "the energy to take up the last ligand from its acid, in eV", "methods_and_checks": ["A model of a step in thermal atomic layer etching. Materials and reagents are varied systematically, so this pair needn't be a known or workable etch. Each value is the energy of its equation's right side less the left, so a large positive one is a very unfavourable step. What isn't in square brackets is a gas. Each gas is the one written molecule, though some would condense or form dimers, as those of Al and Ga do strongly. Plane-wave PAW DFT, with no zero-point terms. Learned potentials proposed the structures, r²SCAN+rVV10 converged them, and any other method is a single point on those. RPBE has no dispersion term, so can put a state that dispersion binds, as it does a large adsorbed molecule, far too high. This sort of step hasn't been checked against measurements on surfaces."], "members": [{"member": "1", "note": "[surface] + Hhfac → [Rh with 1 hfac] + 0.5 H₂. A ligand's carbon atoms bond to the terrace. hfac is hexafluoroacetylacetonate. Its own record lists a doubt.", "r²SCAN+rVV10": -2.08, "rev-vdW-DF2": -1.48, "RPBE": 0.68}, {"member": "2", "note": "[Rh with 1 hfac] + Hhfac → [Rh with 2 hfac] + 0.5 H₂. A ligand's carbon atoms bond to the terrace. hfac is hexafluoroacetylacetonate. Its own record lists a doubt.", "r²SCAN+rVV10": -3.03, "rev-vdW-DF2": -2.34, "RPBE": 0.1}, {"member": "3", "note": "[Rh with 2 hfac] + Hhfac → [Rh with 3 hfac] + 0.5 H₂. A ligand's carbon atoms bond to the terrace. hfac is hexafluoroacetylacetonate. By a learned potential, the surface with 3 hfac on its Rh atom is metastable by about 0.3 eV. Its own record lists a doubt.", "r²SCAN+rVV10": -0.92, "rev-vdW-DF2": -0.48, "RPBE": 0.97}], "agreement": {"margin": 0.03, "all methods but RPBE": {"on_each_member's_sign": {"agree": 3, "disagree": 0}, "on_each_pair's_order": {"agree": 3, "disagree": 0}}, "all methods": {"on_each_member's_sign": {"agree": 0, "disagree": 3}, "on_each_pair's_order": {"agree": 3, "disagree": 0}}, "rev-vdW-DF2 against r²SCAN+rVV10": {"on_each_member's_sign": {"agree": 3, "disagree": 0}, "on_each_pair's_order": {"agree": 3, "disagree": 0}, "mean_difference": 0.577, "mean_absolute_difference_as_percent_of_the_mean_size": 28.7, "mean_absolute_difference_in_changes_between_members_as_percent_of_their_mean_size": 11.8}, "RPBE against r²SCAN+rVV10": {"on_each_member's_sign": {"agree": 0, "disagree": 3}, "on_each_pair's_order": {"agree": 3, "disagree": 0}, "mean_difference": 2.59, "mean_absolute_difference_as_percent_of_the_mean_size": 129.0, "mean_absolute_difference_in_changes_between_members_as_percent_of_their_mean_size": 58.8}}}, {"quantity": "the energy for the atom to leave with its ligands, in eV", "methods_and_checks": ["A model of a step in thermal atomic layer etching. Materials and reagents are varied systematically, so this pair needn't be a known or workable etch. Each value is the energy of its equation's right side less the left, so a large positive one is a very unfavourable step. What isn't in square brackets is a gas. Each gas is the one written molecule, though some would condense or form dimers, as those of Al and Ga do strongly. Plane-wave PAW DFT, with no zero-point terms. Learned potentials proposed the structures, r²SCAN+rVV10 converged them, and any other method is a single point on those. RPBE has no dispersion term, so can put a state that dispersion binds, as it does a large adsorbed molecule, far too high. This sort of step hasn't been checked against measurements on surfaces."], "members": [{"member": "1", "note": "[Rh with 1 hfac] → [flat surface] + Rh(hfac). A ligand's carbon atoms bond to the terrace. In r²SCAN+rVV10 another spin of Rh(hfac) lies within 0.3 eV, which the other methods didn't calculate and may prefer. Its own record lists a doubt.", "r²SCAN+rVV10": 4.49, "rev-vdW-DF2": 3.71, "RPBE": 1.3}, {"member": "2", "note": "[Rh with 2 hfac] → [flat surface] + Rh(hfac)₂. A ligand's carbon atoms bond to the terrace. Its own record lists a doubt.", "r²SCAN+rVV10": 5.2, "rev-vdW-DF2": 4.01, "RPBE": -0.4}, {"member": "3", "note": "[Rh with 3 hfac] → [flat surface] + Rh(hfac)₃. A ligand's carbon atoms bond to the terrace. By a learned potential, the surface with 3 hfac on its Rh atom is metastable by about 0.3 eV. Its own record lists a doubt.", "r²SCAN+rVV10": 4.67, "rev-vdW-DF2": 3.16, "RPBE": -1.98}], "agreement": {"margin": 0.03, "all methods but RPBE": {"on_each_member's_sign": {"agree": 3, "disagree": 0}, "on_each_pair's_order": {"agree": 2, "disagree": 1}}, "all methods": {"on_each_member's_sign": {"agree": 1, "disagree": 2}, "on_each_pair's_order": {"agree": 1, "disagree": 2}}, "rev-vdW-DF2 against r²SCAN+rVV10": {"on_each_member's_sign": {"agree": 3, "disagree": 0}, "on_each_pair's_order": {"agree": 2, "disagree": 1}, "mean_difference": -1.16, "mean_absolute_difference_as_percent_of_the_mean_size": 24.2, "mean_absolute_difference_in_changes_between_members_as_percent_of_their_mean_size": 102.8}, "RPBE against r²SCAN+rVV10": {"on_each_member's_sign": {"agree": 1, "disagree": 2}, "on_each_pair's_order": {"agree": 1, "disagree": 2}, "mean_difference": -5.15, "mean_absolute_difference_as_percent_of_the_mean_size": 107.5, "mean_absolute_difference_in_changes_between_members_as_percent_of_their_mean_size": 487.3}}}, {"quantity": "the energy of the whole removal from this site, in eV", "methods_and_checks": ["A model of a step in thermal atomic layer etching. Materials and reagents are varied systematically, so this pair needn't be a known or workable etch. Each value is the energy of its equation's right side less the left, so a large positive one is a very unfavourable step. What isn't in square brackets is a gas. Each gas is the one written molecule, though some would condense or form dimers, as those of Al and Ga do strongly. Plane-wave PAW DFT, with no zero-point terms. Learned potentials proposed the structures, r²SCAN+rVV10 converged them, and any other method is a single point on those. RPBE has no dispersion term, so can put a state that dispersion binds, as it does a large adsorbed molecule, far too high. This sort of step hasn't been checked against measurements on surfaces."], "members": [{"member": "1", "note": "[surface] + Hhfac → [flat surface] + Rh(hfac) + 0.5 H₂. In r²SCAN+rVV10 another spin of Rh(hfac) lies within 0.3 eV, which the other methods didn't calculate and may prefer. Its own record lists a doubt.", "r²SCAN+rVV10": 2.42, "rev-vdW-DF2": 2.23, "RPBE": 1.97}, {"member": "2", "note": "[surface] + 2 Hhfac → [flat surface] + Rh(hfac)₂ + H₂. Its own record lists a doubt.", "r²SCAN+rVV10": 0.08, "rev-vdW-DF2": 0.19, "RPBE": 0.38}, {"member": "3", "note": "[surface] + 3 Hhfac → [flat surface] + Rh(hfac)₃ + 1.5 H₂. Its own record lists a doubt.", "r²SCAN+rVV10": -1.37, "rev-vdW-DF2": -1.14, "RPBE": -0.24}], "agreement": {"margin": 0.03, "all methods but RPBE": {"on_each_member's_sign": {"agree": 3, "disagree": 0}, "on_each_pair's_order": {"agree": 3, "disagree": 0}}, "all methods": {"on_each_member's_sign": {"agree": 3, "disagree": 0}, "on_each_pair's_order": {"agree": 3, "disagree": 0}}, "rev-vdW-DF2 against r²SCAN+rVV10": {"on_each_member's_sign": {"agree": 3, "disagree": 0}, "on_each_pair's_order": {"agree": 3, "disagree": 0}, "mean_difference": 0.05, "mean_absolute_difference_as_percent_of_the_mean_size": 13.7, "mean_absolute_difference_in_changes_between_members_as_percent_of_their_mean_size": 11.1}, "RPBE against r²SCAN+rVV10": {"on_each_member's_sign": {"agree": 3, "disagree": 0}, "on_each_pair's_order": {"agree": 3, "disagree": 0}, "mean_difference": 0.327, "mean_absolute_difference_as_percent_of_the_mean_size": 48.6, "mean_absolute_difference_in_changes_between_members_as_percent_of_their_mean_size": 41.7}}}, {"quantity": "the energy of the whole removal from the bulk crystal, in eV", "methods_and_checks": ["A model of a step in thermal atomic layer etching. Materials and reagents are varied systematically, so this pair needn't be a known or workable etch. Each value is the energy of its equation's right side less the left, so a large positive one is a very unfavourable step. What isn't in square brackets is a gas. Each gas is the one written molecule, though some would condense or form dimers, as those of Al and Ga do strongly. Plane-wave PAW DFT, with no zero-point terms. Learned potentials proposed the structures, r²SCAN+rVV10 converged them, and any other method is a single point on those. RPBE has no dispersion term, so can put a state that dispersion binds, as it does a large adsorbed molecule, far too high. This sort of step hasn't been checked against measurements on surfaces."], "members": [{"member": "1", "note": "[Rh's share of the crystal] + Hhfac → Rh(hfac) + 0.5 H₂. In r²SCAN+rVV10 another spin of Rh(hfac) lies within 0.3 eV, which the other methods didn't calculate and may prefer. Its own record lists a doubt.", "r²SCAN+rVV10": 4.0, "rev-vdW-DF2": 3.85, "RPBE": 3.27}, {"member": "2", "note": "[Rh's share of the crystal] + 2 Hhfac → Rh(hfac)₂ + H₂. Its own record lists a doubt.", "r²SCAN+rVV10": 1.67, "rev-vdW-DF2": 1.81, "RPBE": 1.68}, {"member": "3", "note": "[Rh's share of the crystal] + 3 Hhfac → Rh(hfac)₃ + 1.5 H₂. Its own record lists a doubt.", "r²SCAN+rVV10": 0.22, "rev-vdW-DF2": 0.48, "RPBE": 1.06}], "agreement": {"margin": 0.03, "all methods but RPBE": {"on_each_member's_sign": {"agree": 3, "disagree": 0}, "on_each_pair's_order": {"agree": 3, "disagree": 0}}, "all methods": {"on_each_member's_sign": {"agree": 3, "disagree": 0}, "on_each_pair's_order": {"agree": 3, "disagree": 0}}, "rev-vdW-DF2 against r²SCAN+rVV10": {"on_each_member's_sign": {"agree": 3, "disagree": 0}, "on_each_pair's_order": {"agree": 3, "disagree": 0}, "mean_difference": 0.0833, "mean_absolute_difference_as_percent_of_the_mean_size": 9.3, "mean_absolute_difference_in_changes_between_members_as_percent_of_their_mean_size": 10.8}, "RPBE against r²SCAN+rVV10": {"on_each_member's_sign": {"agree": 3, "disagree": 0}, "on_each_pair's_order": {"agree": 3, "disagree": 0}, "mean_difference": 0.04, "mean_absolute_difference_as_percent_of_the_mean_size": 26.8, "mean_absolute_difference_in_changes_between_members_as_percent_of_their_mean_size": 41.5}}}]}